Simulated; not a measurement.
{"series": "Wet etching by H₃O⁺ (hydrolysis), with 3 further water molecules: Si(CH₃)₂R–OSiH₃", "what_changes": "the group R on the centre", "about": "These values are gathered from the members' own records, and the series may have further members that aren't given here. A pair of members is compared in the methods that have both. The methods disagree on it if two put it in opposite orders, each by more than any stated margin, and it's otherwise too close to tell if one is within that margin. Signs are counted likewise. A percentage is null where the mean size is within the margin. Agreement between methods doesn't show that they're right.", "quantities": [{"quantity": "the free-energy barrier at 25 °C, in kJ/mol, as the largest rise from the separate reactants, their complex or an intermediate", "methods_and_checks": ["Each cluster is a free molecule, whose name gives the bond that breaks after a dash, or as atoms 1 and 2 of its SMILES, and one step's rate isn't a film's etch rate. The functionals' values are def2-TZVPD single points by PySCF 2.15.1, in SMD water unless another continuum is named, on B3LYP-D4's structures, which a learned potential proposed, and with B3LYP-D4's vibrations. Any CCSD(T) is Psi4 1.11's DLPNO, with MP2's correction to the basis limit and ωB97M-V's solvation. The separate reactants are the cluster alone, and the etchant with its waters, each at 1 mol/L but for water, which is pure. Every method's barrier is along the path whose top is the lowest found by ωB97M-V, though it may start from a minimum beside that path, and every method's highest free energy is on that same path, which needn't be the lowest by the other methods. These calculations missed their check against measurements. ωB97M-V's barriers are 13 kJ/mol (17%) off on average for molecules in water, and order 49 of 53 clearly different pairs rightly, but its differences are about as far off as the measured ones are large. Against films' etch rates it's 27 kJ/mol (30%) off for Si, Ge and their compounds, and 44 (54%) too low for metals' oxides. It orders only 24 of 35 clear pairs of films rightly, and wrongly makes nitride faster than silica in dilute HF, and Ge slower than Si in H₂O₂.", "H₃O⁺ has to stay beside the bond, and one of its own few waters attacks, so its barrier is probably higher than in a bath. ", "Water's own path also runs in such a bath, so a barrier above water's doesn't mean that this etchant slows the step."], "members": [{"member": "SiH(CH₃)₂–OSiH₃", "note": "Associative.", "PBE0-D3(BJ)": 87.1, "r²SCAN-D4": 89.0, "LC-ωPBE-D3(BJ)": 87.3, "CCSD(T)": 90.3, "ωB97M-V in C-PCM": 81.3}, {"member": "Si(CH₃)₃–OSiH₃", "note": "Direct.", "PBE0-D3(BJ)": 98.8, "r²SCAN-D4": 101.2, "LC-ωPBE-D3(BJ)": 96.4, "CCSD(T)": 99.5, "ωB97M-V in C-PCM": 98.4}, {"member": "Si(C₂H₅)(CH₃)₂–OSiH₃", "note": "Direct.", "PBE0-D3(BJ)": 103.7, "r²SCAN-D4": 106.1, "LC-ωPBE-D3(BJ)": 101.5, "ωB97M-V in C-PCM": 103.7}, {"member": "Si(C(CH₃)₃)(CH₃)₂–OSiH₃", "note": "Direct.", "PBE0-D3(BJ)": 116.7, "r²SCAN-D4": 117.7, "LC-ωPBE-D3(BJ)": 114.7, "ωB97M-V in C-PCM": 112.4}, {"member": "Si(CH=CH₂)(CH₃)₂–OSiH₃", "note": "Direct.", "ωB97M-V": 91.3, "PBE0-D3(BJ)": 95.0, "r²SCAN-D4": 97.7, "LC-ωPBE-D3(BJ)": 92.2, "ωB97M-V in C-PCM": 99.8}, {"member": "Si(CH₂CH₂CF₃)(CH₃)₂–OSiH₃", "note": "Associative.", "PBE0-D3(BJ)": 102.1, "r²SCAN-D4": 103.6, "LC-ωPBE-D3(BJ)": 101.1, "ωB97M-V in C-PCM": 102.5}, {"member": "Si(CH₂Cl)(CH₃)₂–OSiH₃", "note": "Direct.", "PBE0-D3(BJ)": 101.2, "r²SCAN-D4": 102.7, "LC-ωPBE-D3(BJ)": 99.0, "ωB97M-V in C-PCM": 102.8}]}, {"quantity": "the path's highest free energy above the separate reactants at 25 °C, in kJ/mol", "methods_and_checks": ["Each cluster is a free molecule, whose name gives the bond that breaks after a dash, or as atoms 1 and 2 of its SMILES, and one step's rate isn't a film's etch rate. The functionals' values are def2-TZVPD single points by PySCF 2.15.1, in SMD water unless another continuum is named, on B3LYP-D4's structures, which a learned potential proposed, and with B3LYP-D4's vibrations. Any CCSD(T) is Psi4 1.11's DLPNO, with MP2's correction to the basis limit and ωB97M-V's solvation. The separate reactants are the cluster alone, and the etchant with its waters, each at 1 mol/L but for water, which is pure. Every method's barrier is along the path whose top is the lowest found by ωB97M-V, though it may start from a minimum beside that path, and every method's highest free energy is on that same path, which needn't be the lowest by the other methods. These calculations missed their check against measurements. ωB97M-V's barriers are 13 kJ/mol (17%) off on average for molecules in water, and order 49 of 53 clearly different pairs rightly, but its differences are about as far off as the measured ones are large. Against films' etch rates it's 27 kJ/mol (30%) off for Si, Ge and their compounds, and 44 (54%) too low for metals' oxides. It orders only 24 of 35 clear pairs of films rightly, and wrongly makes nitride faster than silica in dilute HF, and Ge slower than Si in H₂O₂.", "H₃O⁺ has to stay beside the bond, and one of its own few waters attacks, so its barrier is probably higher than in a bath. ", "Water's own path also runs in such a bath, so a barrier above water's doesn't mean that this etchant slows the step."], "members": [{"member": "SiH(CH₃)₂–OSiH₃", "PBE0-D3(BJ)": 87.1, "r²SCAN-D4": 89.0, "LC-ωPBE-D3(BJ)": 87.3, "CCSD(T)": 90.3, "ωB97M-V in C-PCM": 81.3}, {"member": "Si(CH₃)₃–OSiH₃", "PBE0-D3(BJ)": 98.8, "r²SCAN-D4": 101.2, "LC-ωPBE-D3(BJ)": 96.4, "CCSD(T)": 99.5, "ωB97M-V in C-PCM": 98.4}, {"member": "Si(C₂H₅)(CH₃)₂–OSiH₃", "PBE0-D3(BJ)": 103.7, "r²SCAN-D4": 106.1, "LC-ωPBE-D3(BJ)": 101.5, "ωB97M-V in C-PCM": 103.7}, {"member": "Si(C(CH₃)₃)(CH₃)₂–OSiH₃", "PBE0-D3(BJ)": 116.7, "r²SCAN-D4": 117.7, "LC-ωPBE-D3(BJ)": 114.7, "ωB97M-V in C-PCM": 112.4}, {"member": "Si(CH=CH₂)(CH₃)₂–OSiH₃", "ωB97M-V": 91.3, "PBE0-D3(BJ)": 95.0, "r²SCAN-D4": 97.7, "LC-ωPBE-D3(BJ)": 92.2, "ωB97M-V in C-PCM": 99.8}, {"member": "Si(CH₂CH₂CF₃)(CH₃)₂–OSiH₃", "PBE0-D3(BJ)": 102.1, "r²SCAN-D4": 103.6, "LC-ωPBE-D3(BJ)": 101.1, "ωB97M-V in C-PCM": 102.5}, {"member": "Si(CH₂Cl)(CH₃)₂–OSiH₃", "PBE0-D3(BJ)": 101.2, "r²SCAN-D4": 102.7, "LC-ωPBE-D3(BJ)": 99.0, "ωB97M-V in C-PCM": 102.8}]}]}